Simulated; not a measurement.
{"material": "P4/nmm WO₃(001) on P4₁2₁2 MgAs₄(100)", "family": "junctions of semiconductors and insulators", "design": {"substrate": "MgAs4", "film": "WO3", "fit": 1}, "method": "One abrupt interface between two stoichiometric slabs in vacuum, at 0 K, with the film strained to the substrate. Indices are on the axes of each space group's standard setting. Each crystal was relaxed beforehand in r²SCAN+rVV10 in VASP. The learned potential PET-MAD ranked its faces and endings, and with D3 chose the arrangement, and but for magnetic metals and some other magnets set the film's thinning and inner displacements and each slab's far face, which DFT holds as they are. r²SCAN+rVV10 in our DFT code (PAW, 480 eV, dipole correction) relaxed up to 6 Å on each side of the interface, and the same atoms of each slab alone, for up to three pairs of endings. The values are those of the pair with the highest work of separation less the cost of its two cuts, which is the potential's less what the bare slabs gain in DFT. Band edges are those of the unstrained bulk crystals in HSE06, plus any spin–orbit shift from r²SCAN in VASP, lined up by the atoms' potentials in each slab's middle, and followed to the interface along any field there.", "check_against_measurements": {"summary": "The valence offsets were compared with published measurements on 103 pairs, whatever face was measured, and the conduction offsets on 40, many of them derived from measured gaps. They were 0.91 and 0.93 eV off (root mean square). Half of the valence offsets were within 0.38 eV, but 19 missed by over 1 eV, and the worst by 3.9 eV. Sorted afterwards, those with a face that is said to be made neutral by a partly filled plane, or with a warning of a field, did no better than predicting no change, and those with a gap of over 6 eV were about 1.2 eV off. The work and the dipole are unchecked. About a fifth of the library was added after this comparison: most of its magnets, ordered alloys and semimetals, every crystal of over 24 atoms, and those with Pr, Nd or a noble gas.", "properties": {"valence offset": {"bar": "missed, with a mean error in a change of 0.92 eV, against a bar of 0.35 and 1.76 for predicting no change", "least_change_taken_as_resolved": "0.95 eV"}, "conduction offset": {"bar": "missed, with a mean error in a change of 0.70 eV, against a bar of 0.35 and 1.42 for predicting no change", "least_change_taken_as_resolved": "0.95 eV"}}}, "warnings": ["Nothing tests how far the two crystals would react in time, or whether this interface could be grown. Other faces, endings or oxygen contents can give very different values."], "caution": "Some of these results are doubtful; see the notes after them.", "substrate": {"formula": "MgAs4", "space_group": "P4_12_12", "lattice_lengths_A": [5.401, 5.401, 15.846], "face": "(100)", "cells_in_the_ending": 1, "outer_planes_before_relaxing": "Mg, As at 1.1 Å, As at 1.5 Å, As at 2.0 Å (the cut goes through a plane of As₂, and leaves it partly filled, with As)", "on_the_relaxed_bare_face": "each element's outermost atom lies at a depth of 0.0 Å for As and 0.1 Å for Mg", "hse06_gap_eV": 1.4, "r2scan_rvv10_gap_without_spin_orbit_coupling_eV": 1.08, "spin_orbit_coupling_included": true, "bare_ionisation_energy_eV": 5.11, "bare_electron_affinity_eV": 3.71}, "film": {"formula": "WO3", "space_group": "P4/nmm", "lattice_lengths_A": [5.302, 5.302, 3.92], "face": "(001)", "cells_in_the_ending": 1, "outer_planes_before_relaxing": "O, WO₄ at 2.0 Å, W at 2.3 Å (the cut goes through a plane of O₂, and leaves it partly filled, with O)", "on_the_relaxed_bare_face": "each element's outermost atom lies at a depth of 0.0 Å for O and 1.7 Å for W", "note": "The lattice lengths are the unstrained crystal's, and the bare levels the strained film's.", "hse06_gap_eV": 1.66, "r2scan_rvv10_gap_without_spin_orbit_coupling_eV": 0.94, "spin_orbit_coupling_included": true, "bare_ionisation_energy_eV": 8.75, "bare_electron_affinity_eV": 7.09}, "fit": "3 cells of WO₃(001) on 1 of MgAs₄(100), with [100] along [010], in 85.6 Å² and 234 atoms; the film is strained by +1.8% and −0.4% in the plane and +0.2% along its normal", "values": {"valence_offset_eV": -1.76, "conduction_offset_eV": -1.5, "work_of_separation_J_per_m2": 0.74, "shortest_distance_across_A": 2.01, "interface_dipole_eV": 1.88, "alignment": "a broken gap (type III), with the lower conduction edge in WO₃ and the higher valence edge in MgAs₄"}, "standard_errors": {"work_of_separation_J_per_m2": 0.03, "valence_offset_eV": 0.25, "conduction_offset_eV": 0.25, "interface_dipole_eV": 0.2}, "definitions": {"valence_offset_eV": "The film's valence edge less the substrate's.", "conduction_offset_eV": "The film's conduction edge less the substrate's.", "work_of_separation_J_per_m2": "The energy to part the interface into two relaxed slabs, with the film still strained.", "shortest_distance_across_A": "The shortest distance between an atom of the substrate and one of the film.", "interface_dipole_eV": "How far joining raises the film's levels against the substrate's, from where a common vacuum level puts them.", "standard_errors": "Rough allowances for tied endings, a field in a slab, charge in r²SCAN's bands or a semimetal's gap on the k-mesh. They aren't statistical, and leave out the method's own error."}, "search": ["the learned potential PET-MAD, with D3's dispersion, relaxed 64 placings of 2 pairs of endings, and has a work of separation of 0.73 J/m² for this one", "MgAs₄ ends, before relaxing and in one cell of its face, in Mg, As at 1.1 Å, As at 1.5 Å, As at 2.0 Å (the cut goes through a plane of As₂, and leaves it partly filled, with As)", "WO₃ ends, before relaxing and in one cell of its face, in O, WO₄ at 2.0 Å, W at 2.3 Å (the cut goes through a plane of O₂, and leaves it partly filled, with O)"], "other_endings": ["in the same DFT with MgAs₄ ending in Mg, As at 0.9 Å, As₂ at 1.5 Å, As at 2.0 Å (the cut goes through a plane of As₃, and leaves it partly filled, with As), which ranks 0.10 J/m² behind: valence offset −2.05 eV, conduction offset −1.79 eV, dipole +1.85 eV and work of separation 0.68 J/m², with a bare ionisation energy of 4.85 eV for MgAs₄ and O–Mg nearest across (its joined cell's furthest atom, of As, moved 1.13 Å; less sure, for charge in r²SCAN's own bands)", "another pair of endings ties with the first, in this ranking or in the potential's alone, so its values could have come first"], "bonding": "shortest distance across 2.01 Å (O–Mg, the film's atom first); contacts within 1.17 times their covalent radii and 0.7 Å of both atoms' shortest: O–Mg 5.8 per nm² at 2.01–2.15 Å, W–As 1.2 per nm² at 3.27 Å", "structure": {"cell_A": [[5.401, 0.0, 0.0], [0.0, 15.846, 0.0], [0.0, 0.0, 64.0]], "symbols": "Mg As As As As Mg As As As As As As As As Mg Mg As As As As As As As As Mg Mg As As As As As As As As Mg Mg As As As As As As As As Mg Mg As As As As As As As As Mg Mg As As As As As As As As Mg Mg As As As As As As As As Mg Mg As As As As As As As As Mg As As As As Mg O W O O O O W O O W O O O O W O O W O O O O W O O W O O O O W O O W O O O O W O O W O O O O W O O W O O O O W O O W O O O O W O O W O O O O W O O W O O O O W O O W O O O O W O O W O O O O W O O W O O O O W O O W O O O O W O O W O O O O W O O W O O O O W O O W O O O O W O O W O O O O W O", "substrate_atoms": 90, "positions_from_the_learned_potential_A": [[4.22, 0.4, 7.45], [2.73, 2.51, 7.38], [3.22, 13.86, 7.86], [1.2, 1.0, 8.41], [5.0, 12.58, 8.94], [3.67, 3.81, 9.48], [2.4, 15.12, 9.77], [5.34, 1.95, 10.25], [3.64, 11.22, 10.43], [4.87, 5.98, 10.55], [0.6, 13.86, 10.77], [1.71, 3.22, 11.21], [0.04, 9.97, 11.21], [3.03, 7.2, 11.59], [4.37, 15.78, 11.74], [1.69, 11.91, 12.29], [0.29, 4.76, 12.47], [2.85, 1.95, 12.91], [4.45, 8.68, 13.0], [3.26, 13.86, 13.27], [2.16, 5.94, 13.5], [0.95, 0.75, 13.74], [2.58, 9.9, 13.92], [5.04, 12.63, 14.33], [3.77, 3.96, 14.45], [1.07, 7.92, 15.02], [2.34, 15.1, 15.14], [5.28, 1.98, 15.54], [3.65, 11.14, 15.72], [4.86, 5.94, 15.96], [0.54, 13.87, 16.21], [1.75, 3.22, 16.44], [0.12, 9.9, 16.62], [3.06, 7.18, 17.03], [4.33, 0.0, 17.15], [1.63, 11.88, 17.72], [0.36, 4.71, 17.84], [2.82, 1.98, 18.24], [4.45, 8.67, 18.42], [3.24, 13.86, 18.66], [2.16, 5.94, 18.91], [0.95, 0.75, 19.14], [2.58, 9.9, 19.32], [5.04, 12.63, 19.73], [3.77, 3.96, 19.85], [1.07, 7.92, 20.42], [2.34, 15.1, 20.54], [5.28, 1.98, 20.94], [3.65, 11.14, 21.12], [4.86, 5.94, 21.36], [0.54, 13.87, 21.61], [1.75, 3.22, 21.84], [0.12, 9.9, 22.02], [3.06, 7.18, 22.43], [4.33, 0.0, 22.55], [1.63, 11.88, 23.12], [0.36, 4.71, 23.24], [2.82, 1.98, 23.64], [4.45, 8.67, 23.82], [3.24, 13.86, 24.06], [2.16, 5.94, 24.31], [0.95, 0.75, 24.54], [2.58, 9.9, 24.72], [5.04, 12.63, 25.13], [3.77, 3.96, 25.25], [1.07, 7.92, 25.82], [2.34, 15.1, 25.94], [5.28, 1.98, 26.34], [3.65, 11.14, 26.52], [4.73, 5.93, 26.84], [0.57, 13.88, 26.96], [1.72, 3.31, 27.18], [0.08, 9.85, 27.52], [2.8, 7.06, 27.88], [4.45, 0.03, 27.97], [1.76, 12.02, 28.41], [0.22, 4.6, 28.69], [2.88, 2.15, 28.96], [4.27, 8.47, 29.16], [3.46, 13.89, 29.39], [1.99, 5.83, 29.84], [1.21, 0.73, 29.64], [2.94, 10.25, 30.09], [0.02, 12.83, 30.32], [0.28, 7.41, 31.23], [2.62, 15.33, 31.16], [4.72, 10.94, 31.68], [0.66, 14.28, 32.1], [1.4, 9.67, 31.9], [1.88, 12.45, 33.52], [1.51, 15.21, 56.62], [1.59, 15.22, 54.94], [0.12, 13.89, 54.65], [2.88, 13.87, 54.68], [2.88, 0.73, 54.69], [0.12, 0.71, 54.65], [4.27, 12.58, 54.26], [1.53, 15.22, 52.62], [4.23, 12.58, 52.54], [1.62, 15.18, 50.88], [0.17, 13.91, 50.59], [2.87, 13.89, 50.62], [2.87, 0.71, 50.6], [0.17, 0.68, 50.58], [4.32, 12.54, 50.31], [1.53, 15.22, 48.68], [4.23, 12.58, 48.58], [1.62, 15.18, 46.95], [0.17, 13.91, 46.66], [2.87, 13.89, 46.69], [2.87, 0.71, 46.67], [0.17, 0.68, 46.65], [4.32, 12.54, 46.38], [1.53, 15.22, 44.75], [4.23, 12.58, 44.66], [1.62, 15.18, 43.02], [0.17, 13.91, 42.73], [2.87, 13.89, 42.76], [2.87, 0.71, 42.74], [0.17, 0.68, 42.72], [4.32, 12.54, 42.45], [1.53, 15.22, 40.82], [4.23, 12.58, 40.73], [1.62, 15.18, 39.09], [0.17, 13.91, 38.8], [2.87, 13.89, 38.83], [2.87, 0.71, 38.81], [0.17, 0.68, 38.79], [4.3, 12.54, 38.66], [1.53, 15.47, 36.95], [4.16, 12.49, 36.83], [1.58, 15.35, 35.25], [5.38, 14.11, 35.1], [2.49, 13.74, 35.05], [2.99, 0.56, 34.75], [0.32, 0.77, 34.69], [4.33, 12.66, 34.91], [3.85, 12.92, 33.2], [1.51, 4.65, 56.62], [1.59, 4.66, 54.94], [0.12, 3.32, 54.65], [2.88, 3.3, 54.68], [2.88, 6.01, 54.69], [0.12, 5.99, 54.65], [4.27, 2.02, 54.26], [1.53, 4.65, 52.62], [4.23, 2.01, 52.54], [1.62, 4.62, 50.88], [0.17, 3.35, 50.59], [2.87, 3.32, 50.62], [2.87, 5.99, 50.6], [0.17, 5.97, 50.58], [4.32, 1.98, 50.31], [1.53, 4.65, 48.68], [4.23, 2.02, 48.58], [1.62, 4.62, 46.95], [0.17, 3.35, 46.66], [2.87, 3.32, 46.69], [2.87, 5.99, 46.67], [0.17, 5.97, 46.65], [4.32, 1.98, 46.38], [1.53, 4.65, 44.75], [4.23, 2.02, 44.66], [1.62, 4.62, 43.02], [0.17, 3.35, 42.73], [2.87, 3.32, 42.76], [2.87, 5.99, 42.74], [0.17, 5.97, 42.72], [4.32, 1.98, 42.45], [1.53, 4.65, 40.82], [4.23, 2.02, 40.73], [1.62, 4.62, 39.09], [0.17, 3.35, 38.8], [2.87, 3.32, 38.83], [2.87, 5.99, 38.81], [0.17, 5.97, 38.79], [4.32, 1.98, 38.52], [1.58, 4.66, 36.85], [4.26, 2.0, 36.75], [1.6, 4.62, 35.15], [0.2, 3.44, 34.71], [2.84, 3.28, 34.77], [2.99, 5.86, 34.67], [0.34, 6.03, 34.76], [4.3, 2.04, 34.48], [4.23, 2.05, 32.79], [1.51, 9.93, 56.62], [1.59, 9.94, 54.94], [0.12, 8.6, 54.65], [2.88, 8.58, 54.68], [2.88, 11.29, 54.69], [0.12, 11.27, 54.65], [4.27, 7.3, 54.26], [1.53, 9.93, 52.62], [4.23, 7.29, 52.54], [1.62, 9.9, 50.88], [0.17, 8.63, 50.59], [2.87, 8.6, 50.62], [2.87, 11.27, 50.6], [0.17, 11.25, 50.58], [4.32, 7.26, 50.31], [1.53, 9.94, 48.68], [4.23, 7.3, 48.58], [1.62, 9.9, 46.95], [0.17, 8.63, 46.66], [2.87, 8.6, 46.69], [2.87, 11.27, 46.67], [0.17, 11.25, 46.65], [4.32, 7.26, 46.38], [1.53, 9.94, 44.75], [4.23, 7.3, 44.66], [1.62, 9.9, 43.02], [0.17, 8.63, 42.73], [2.87, 8.6, 42.76], [2.87, 11.27, 42.74], [0.17, 11.25, 42.72], [4.32, 7.26, 42.45], [1.53, 9.94, 40.82], [4.23, 7.3, 40.73], [1.62, 9.9, 39.09], [0.17, 8.63, 38.8], [2.87, 8.6, 38.83], [2.87, 11.27, 38.81], [0.17, 11.25, 38.79], [4.32, 7.26, 38.52], [1.53, 9.9, 36.83], [4.27, 7.27, 36.73], [1.61, 9.82, 35.12], [0.12, 8.73, 34.75], [2.82, 8.49, 34.78], [2.91, 11.14, 34.77], [0.36, 11.47, 34.64], [4.31, 7.21, 34.55], [4.45, 7.26, 32.77]], "relaxed_positions_A": [[4.22, 0.4, 7.45], [2.73, 2.51, 7.38], [3.22, 13.86, 7.86], [1.2, 1.0, 8.41], [5.0, 12.58, 8.94], [3.67, 3.81, 9.48], [2.4, 15.12, 9.77], [5.34, 1.95, 10.25], [3.64, 11.22, 10.43], [4.87, 5.98, 10.55], [0.6, 13.86, 10.77], [1.71, 3.22, 11.21], [0.04, 9.97, 11.21], [3.03, 7.2, 11.59], [4.37, 15.78, 11.74], [1.69, 11.91, 12.29], [0.29, 4.76, 12.47], [2.85, 1.95, 12.91], [4.45, 8.68, 13.0], [3.26, 13.86, 13.27], [2.16, 5.94, 13.5], [0.95, 0.75, 13.74], [2.58, 9.9, 13.92], [5.04, 12.63, 14.33], [3.77, 3.96, 14.45], [1.07, 7.92, 15.02], [2.34, 15.1, 15.14], [5.28, 1.98, 15.54], [3.65, 11.14, 15.72], [4.86, 5.94, 15.96], [0.54, 13.87, 16.21], [1.75, 3.22, 16.44], [0.12, 9.9, 16.62], [3.06, 7.18, 17.03], [4.33, 0.0, 17.15], [1.63, 11.88, 17.72], [0.36, 4.71, 17.84], [2.82, 1.98, 18.24], [4.45, 8.67, 18.42], [3.24, 13.86, 18.66], [2.16, 5.94, 18.91], [0.95, 0.75, 19.14], [2.58, 9.9, 19.32], [5.04, 12.63, 19.73], [3.77, 3.96, 19.85], [1.07, 7.92, 20.42], [2.34, 15.1, 20.54], [5.28, 1.98, 20.94], [3.65, 11.14, 21.12], [4.86, 5.94, 21.36], [0.54, 13.87, 21.61], [1.75, 3.22, 21.84], [0.12, 9.9, 22.02], [3.06, 7.18, 22.43], [4.33, 0.0, 22.55], [1.63, 11.88, 23.12], [0.36, 4.71, 23.24], [2.82, 1.98, 23.64], [4.45, 8.67, 23.82], [3.24, 13.86, 24.06], [2.16, 5.94, 24.31], [0.95, 0.75, 24.54], [2.58, 9.9, 24.72], [5.04, 12.63, 25.13], [3.77, 3.96, 25.25], [1.07, 7.92, 25.82], [2.34, 15.1, 25.94], [5.28, 1.98, 26.34], [3.65, 11.14, 26.52], [4.73, 5.95, 26.86], [0.55, 13.88, 26.97], [1.7, 3.35, 27.18], [0.09, 9.86, 27.52], [2.81, 7.07, 27.91], [4.4, 0.02, 27.94], [1.76, 12.01, 28.41], [0.24, 4.62, 28.71], [2.9, 2.32, 29.07], [4.3, 8.52, 29.18], [3.5, 13.86, 29.4], [2.06, 5.8, 29.87], [1.41, 0.63, 29.47], [2.95, 10.29, 30.13], [0.09, 12.84, 30.38], [0.27, 7.39, 31.25], [2.72, 15.33, 31.17], [4.73, 10.95, 31.72], [0.72, 14.35, 32.11], [1.42, 9.68, 31.93], [1.87, 12.46, 33.53], [1.51, 15.24, 56.69], [1.58, 15.24, 55.01], [0.11, 13.91, 54.72], [2.87, 13.89, 54.75], [2.87, 0.75, 54.75], [0.12, 0.73, 54.72], [4.27, 12.6, 54.33], [1.53, 15.24, 52.69], [4.23, 12.6, 52.61], [1.61, 15.21, 50.94], [0.16, 13.93, 50.65], [2.87, 13.91, 50.68], [2.86, 0.73, 50.67], [0.17, 0.71, 50.64], [4.31, 12.56, 50.37], [1.53, 15.24, 48.74], [4.22, 12.6, 48.65], [1.61, 15.21, 47.02], [0.16, 13.93, 46.72], [2.87, 13.91, 46.76], [2.86, 0.73, 46.74], [0.17, 0.71, 46.71], [4.31, 12.56, 46.45], [1.53, 15.24, 44.81], [4.22, 12.6, 44.72], [1.61, 15.21, 43.09], [0.16, 13.93, 42.8], [2.87, 13.91, 42.83], [2.86, 0.73, 42.81], [0.17, 0.71, 42.78], [4.31, 12.56, 42.52], [1.53, 15.24, 40.88], [4.22, 12.6, 40.79], [1.61, 15.21, 39.16], [0.16, 13.93, 38.87], [2.87, 13.91, 38.9], [2.86, 0.73, 38.88], [0.17, 0.71, 38.85], [4.29, 12.57, 38.69], [1.55, 15.44, 37.01], [4.14, 12.52, 36.88], [1.58, 15.38, 35.3], [5.37, 14.12, 35.13], [2.5, 13.76, 35.04], [3.0, 0.59, 34.84], [0.32, 0.8, 34.78], [4.31, 12.68, 34.92], [3.89, 12.89, 33.21], [1.51, 4.67, 56.69], [1.58, 4.68, 55.01], [0.11, 3.34, 54.72], [2.87, 3.32, 54.75], [2.87, 6.03, 54.75], [0.12, 6.01, 54.72], [4.27, 2.04, 54.33], [1.53, 4.67, 52.69], [4.23, 2.03, 52.61], [1.61, 4.64, 50.94], [0.16, 3.37, 50.65], [2.87, 3.34, 50.68], [2.86, 6.01, 50.67], [0.17, 5.99, 50.64], [4.31, 2.0, 50.37], [1.53, 4.68, 48.74], [4.22, 2.04, 48.65], [1.61, 4.64, 47.02], [0.16, 3.37, 46.72], [2.87, 3.34, 46.76], [2.86, 6.01, 46.74], [0.17, 5.99, 46.71], [4.31, 2.0, 46.45], [1.53, 4.68, 44.81], [4.22, 2.04, 44.72], [1.61, 4.64, 43.09], [0.16, 3.37, 42.8], [2.87, 3.34, 42.83], [2.86, 6.01, 42.81], [0.17, 5.99, 42.78], [4.31, 2.0, 42.52], [1.53, 4.68, 40.88], [4.22, 2.04, 40.79], [1.61, 4.64, 39.16], [0.16, 3.37, 38.87], [2.87, 3.34, 38.9], [2.86, 6.01, 38.88], [0.17, 5.99, 38.85], [4.3, 2.0, 38.59], [1.58, 4.68, 36.94], [4.25, 2.04, 36.83], [1.58, 4.66, 35.23], [0.2, 3.46, 34.77], [2.84, 3.31, 34.83], [2.97, 5.89, 34.73], [0.32, 6.05, 34.85], [4.28, 2.09, 34.55], [4.23, 2.06, 32.85], [1.51, 9.95, 56.69], [1.58, 9.96, 55.01], [0.11, 8.63, 54.72], [2.87, 8.61, 54.75], [2.87, 11.31, 54.75], [0.12, 11.29, 54.72], [4.27, 7.32, 54.33], [1.53, 9.96, 52.69], [4.23, 7.32, 52.61], [1.61, 9.92, 50.94], [0.16, 8.65, 50.65], [2.87, 8.63, 50.68], [2.86, 11.29, 50.67], [0.17, 11.27, 50.64], [4.31, 7.28, 50.37], [1.53, 9.96, 48.74], [4.22, 7.32, 48.65], [1.61, 9.92, 47.02], [0.16, 8.65, 46.72], [2.87, 8.63, 46.76], [2.86, 11.29, 46.74], [0.17, 11.27, 46.71], [4.31, 7.28, 46.45], [1.53, 9.96, 44.81], [4.22, 7.32, 44.72], [1.61, 9.92, 43.09], [0.16, 8.65, 42.8], [2.87, 8.63, 42.83], [2.86, 11.29, 42.81], [0.17, 11.27, 42.78], [4.31, 7.28, 42.52], [1.53, 9.96, 40.88], [4.22, 7.32, 40.79], [1.61, 9.92, 39.16], [0.16, 8.65, 38.87], [2.87, 8.63, 38.9], [2.86, 11.29, 38.88], [0.17, 11.27, 38.85], [4.3, 7.28, 38.59], [1.53, 9.94, 36.91], [4.24, 7.3, 36.81], [1.59, 9.85, 35.19], [0.12, 8.75, 34.83], [2.81, 8.53, 34.85], [2.9, 11.17, 34.81], [0.35, 11.48, 34.7], [4.29, 7.24, 34.6], [4.43, 7.29, 32.84]], "largest_force_eV_per_A": 0.024}, "notes_on_the_results": {"warnings": ["The slab of MgAs₄ carries a field, by which its levels are put 0.24 eV lower at the interface than in its middle. The values are less sure for that.", "Alone, the slab of MgAs₄ has states deep in its gap, as a face that isn't fully reconstructed does. Its bare levels, the dipole and the work may therefore be far from a real surface's, and so may the line-up where the crystals hardly bond.", "WO₃'s bare levels, and so the dipole, are those of its partly filled plane, and may be far from a real surface's. So may the line-up, where the crystals hardly bond.", "In r²SCAN's narrower gaps the two crystals' bands overlap, so charge that passes between them may make the offsets too small.", "The joined cell has rearranged, moving an atom of As in MgAs₄ by 1.6 Å, and another search could end elsewhere."]}, "run_times": ["structure search with the learned potential PET-MAD and D3 (234 atoms): 1,209 s on 16 vCPUs (AMD EPYC).", "r²SCAN+rVV10 potentials and edges of a bulk crystal in our DFT code, 2 runs (8 to 20 atoms): 8 to 9 s each on 16 vCPUs (AMD EPYC, Intel Xeon).", "HSE06 band edges of a bulk crystal in our DFT code, 2 runs (8 to 20 atoms): 5 to 27 s each on 16 vCPUs (AMD EPYC).", "r²SCAN+rVV10 relaxation of a slab in our DFT code, 7 runs (90 to 234 atoms): 167 to 4,304 s each on 16 vCPUs (AMD EPYC, Intel Xeon).", "r²SCAN+rVV10 single point of a slab in our DFT code, 5 runs (90 to 234 atoms): 105 to 1,360 s each on 16 vCPUs (Intel Xeon)."]}